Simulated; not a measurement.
{"series": "Wet etching by water, helped by H₃PO₄, with 3 further water molecules: M(OH)₂ with two M′H₃ groups, one of which leaves", "what_changes": "the elements M and M′", "about": "These values are gathered from the members' own records, and the series may have further members that aren't given here. A pair of members is compared in the methods that have both. The methods disagree on it if two put it in opposite orders, each by more than any stated margin, and it's otherwise too close to tell if one is within that margin. Signs are counted likewise. A percentage is null where the mean size is within the margin. Agreement between methods doesn't show that they're right.", "quantities": [{"quantity": "the free-energy barrier at 25 °C, in kJ/mol, as the largest rise from the separate reactants, their complex or an intermediate", "methods_and_checks": ["Each cluster is a free molecule, whose name gives the bond that breaks after a dash, or as atoms 1 and 2 of its SMILES, and one step's rate isn't a film's etch rate. The functionals' values are def2-TZVPD single points by PySCF 2.15.1, in SMD water unless another continuum is named, on B3LYP-D4's structures, which a learned potential proposed, and with B3LYP-D4's vibrations. Any CCSD(T) is Psi4 1.11's DLPNO, with MP2's correction to the basis limit and ωB97M-V's solvation. The separate reactants are the cluster alone, and the etchant with its waters, each at 1 mol/L but for water, which is pure. Every method's barrier is along the path whose top is the lowest found by ωB97M-V, though it may start from a minimum beside that path, and every method's highest free energy is on that same path, which needn't be the lowest by the other methods. These calculations missed their check against measurements. ωB97M-V's barriers are 13 kJ/mol (17%) off on average for molecules in water, and order 49 of 53 clearly different pairs rightly, but its differences are about as far off as the measured ones are large. Against films' etch rates it's 27 kJ/mol (30%) off for Si, Ge and their compounds, and 44 (54%) too low for metals' oxides. It orders only 24 of 35 clear pairs of films rightly, and wrongly makes nitride faster than silica in dilute HF, and Ge slower than Si in H₂O₂.", "Water's own path also runs in such a bath, so a barrier above water's doesn't mean that this etchant slows the step."], "members": [{"member": "Si(SiH₃)(OH)₂–SiH₃", "note": "Direct.", "ωB97M-V": 93.5, "PBE0-D3(BJ)": 90.0, "r²SCAN-D4": 87.4, "LC-ωPBE-D3(BJ)": 106.3, "ωB97M-V in C-PCM": 100.7}, {"member": "Si(GeH₃)(OH)₂–GeH₃", "note": "Associative.", "ωB97M-V": 86.0, "PBE0-D3(BJ)": 79.9, "r²SCAN-D4": 74.9, "LC-ωPBE-D3(BJ)": 97.6, "ωB97M-V in C-PCM": 81.9}, {"member": "Ge(SiH₃)(OH)₂–SiH₃", "note": "Direct. Its record lists a doubt.", "ωB97M-V": 174.6, "PBE0-D3(BJ)": 167.4, "r²SCAN-D4": 165.9, "LC-ωPBE-D3(BJ)": 184.5, "ωB97M-V in C-PCM": 193.2}, {"member": "Ge(GeH₃)(OH)₂–GeH₃", "note": "Direct.", "ωB97M-V": 142.9, "PBE0-D3(BJ)": 131.7, "r²SCAN-D4": 124.6, "LC-ωPBE-D3(BJ)": 151.1, "ωB97M-V in C-PCM": 152.0}], "agreement": {"margin": 4.0, "all methods": {"on_each_member's_sign": {"agree": 4, "disagree": 0}, "on_each_pair's_order": {"agree": 6, "disagree": 0}}, "PBE0-D3(BJ) against ωB97M-V": {"on_each_member's_sign": {"agree": 4, "disagree": 0}, "on_each_pair's_order": {"agree": 6, "disagree": 0}, "mean_difference": -7.0, "mean_absolute_difference_as_percent_of_the_mean_size": 5.6, "mean_absolute_difference_in_changes_between_members_as_percent_of_their_mean_size": 7.7}, "r²SCAN-D4 against ωB97M-V": {"on_each_member's_sign": {"agree": 4, "disagree": 0}, "on_each_pair's_order": {"agree": 6, "disagree": 0}, "mean_difference": -11.0, "mean_absolute_difference_as_percent_of_the_mean_size": 8.9, "mean_absolute_difference_in_changes_between_members_as_percent_of_their_mean_size": 12.4}, "LC-ωPBE-D3(BJ) against ωB97M-V": {"on_each_member's_sign": {"agree": 4, "disagree": 0}, "on_each_pair's_order": {"agree": 6, "disagree": 0}, "mean_difference": 10.6, "mean_absolute_difference_as_percent_of_the_mean_size": 8.6, "mean_absolute_difference_in_changes_between_members_as_percent_of_their_mean_size": 4.9}, "ωB97M-V in C-PCM against ωB97M-V": {"on_each_member's_sign": {"agree": 4, "disagree": 0}, "on_each_pair's_order": {"agree": 6, "disagree": 0}, "mean_difference": 7.7, "mean_absolute_difference_as_percent_of_the_mean_size": 7.8, "mean_absolute_difference_in_changes_between_members_as_percent_of_their_mean_size": 22.2}}}, {"quantity": "the path's highest free energy above the separate reactants at 25 °C, in kJ/mol", "methods_and_checks": ["Each cluster is a free molecule, whose name gives the bond that breaks after a dash, or as atoms 1 and 2 of its SMILES, and one step's rate isn't a film's etch rate. The functionals' values are def2-TZVPD single points by PySCF 2.15.1, in SMD water unless another continuum is named, on B3LYP-D4's structures, which a learned potential proposed, and with B3LYP-D4's vibrations. Any CCSD(T) is Psi4 1.11's DLPNO, with MP2's correction to the basis limit and ωB97M-V's solvation. The separate reactants are the cluster alone, and the etchant with its waters, each at 1 mol/L but for water, which is pure. Every method's barrier is along the path whose top is the lowest found by ωB97M-V, though it may start from a minimum beside that path, and every method's highest free energy is on that same path, which needn't be the lowest by the other methods. These calculations missed their check against measurements. ωB97M-V's barriers are 13 kJ/mol (17%) off on average for molecules in water, and order 49 of 53 clearly different pairs rightly, but its differences are about as far off as the measured ones are large. Against films' etch rates it's 27 kJ/mol (30%) off for Si, Ge and their compounds, and 44 (54%) too low for metals' oxides. It orders only 24 of 35 clear pairs of films rightly, and wrongly makes nitride faster than silica in dilute HF, and Ge slower than Si in H₂O₂.", "Water's own path also runs in such a bath, so a barrier above water's doesn't mean that this etchant slows the step."], "members": [{"member": "Si(SiH₃)(OH)₂–SiH₃", "ωB97M-V": 93.5, "PBE0-D3(BJ)": 90.0, "r²SCAN-D4": 87.4, "LC-ωPBE-D3(BJ)": 106.3, "ωB97M-V in C-PCM": 100.7}, {"member": "Si(GeH₃)(OH)₂–GeH₃", "ωB97M-V": 86.0, "PBE0-D3(BJ)": 79.9, "r²SCAN-D4": 74.9, "LC-ωPBE-D3(BJ)": 97.6, "ωB97M-V in C-PCM": 81.9}, {"member": "Ge(SiH₃)(OH)₂–SiH₃", "ωB97M-V": 174.6, "PBE0-D3(BJ)": 167.4, "r²SCAN-D4": 165.9, "LC-ωPBE-D3(BJ)": 184.5, "ωB97M-V in C-PCM": 193.2}, {"member": "Ge(GeH₃)(OH)₂–GeH₃", "ωB97M-V": 142.9, "PBE0-D3(BJ)": 131.7, "r²SCAN-D4": 124.6, "LC-ωPBE-D3(BJ)": 151.1, "ωB97M-V in C-PCM": 152.0}], "agreement": {"margin": 4.0, "all methods": {"on_each_member's_sign": {"agree": 4, "disagree": 0}, "on_each_pair's_order": {"agree": 6, "disagree": 0}}, "PBE0-D3(BJ) against ωB97M-V": {"on_each_member's_sign": {"agree": 4, "disagree": 0}, "on_each_pair's_order": {"agree": 6, "disagree": 0}, "mean_difference": -7.0, "mean_absolute_difference_as_percent_of_the_mean_size": 5.6, "mean_absolute_difference_in_changes_between_members_as_percent_of_their_mean_size": 7.7}, "r²SCAN-D4 against ωB97M-V": {"on_each_member's_sign": {"agree": 4, "disagree": 0}, "on_each_pair's_order": {"agree": 6, "disagree": 0}, "mean_difference": -11.0, "mean_absolute_difference_as_percent_of_the_mean_size": 8.9, "mean_absolute_difference_in_changes_between_members_as_percent_of_their_mean_size": 12.4}, "LC-ωPBE-D3(BJ) against ωB97M-V": {"on_each_member's_sign": {"agree": 4, "disagree": 0}, "on_each_pair's_order": {"agree": 6, "disagree": 0}, "mean_difference": 10.6, "mean_absolute_difference_as_percent_of_the_mean_size": 8.6, "mean_absolute_difference_in_changes_between_members_as_percent_of_their_mean_size": 4.9}, "ωB97M-V in C-PCM against ωB97M-V": {"on_each_member's_sign": {"agree": 4, "disagree": 0}, "on_each_pair's_order": {"agree": 6, "disagree": 0}, "mean_difference": 7.7, "mean_absolute_difference_as_percent_of_the_mean_size": 7.8, "mean_absolute_difference_in_changes_between_members_as_percent_of_their_mean_size": 22.2}}}]}